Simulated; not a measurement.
{"series": "Ordered monolayers: R–PO(OH)₂ → RPO₃H* + ½ H₂; bare W(110); 2.36 molecules per nm²", "what_changes": "the tail", "about": "These values are gathered from the members' own records, and the series may have further members that aren't given here. A pair of members is compared in the methods that have both. The methods disagree on it if two put it in opposite orders, each by more than any stated margin, and it's otherwise too close to tell if one is within that margin. Signs are counted likewise. A percentage is null where the mean size is within the margin. Agreement between methods doesn't show that they're right.", "quantities": [{"quantity": "the energy of the equation, per molecule, in eV", "methods_and_checks": ["Plane-wave PAW DFT in VASP 6.6.1, at 0 K with no vibrations. rev-vdW-DF2 relaxed the structures, and r²SCAN+rVV10, optB88-vdW and BEEF-vdW are single points on those. These calculations missed our marks against measured monolayers, as their changes of work function are off by 69 to 87%, mostly too negative, and their energies are unchecked. A second, harder search of 55 random layers found a packing over 0.1 eV lower for 3 of them, by up to 0.3 eV (16%). It moved their changes of work function, which depend strongly on the packing, by about 0.14 eV (12%) on average, and by up to 1.6 eV."], "members": [{"member": "R = 1H,1H,2H,2H-perfluorohexyl", "rev-vdW-DF2": -2.81, "r²SCAN+rVV10": -3.05, "optB88-vdW": -3.1, "BEEF-vdW": -2.43}, {"member": "R = 1H,1H,2H,2H-perfluorodecyl", "rev-vdW-DF2": -3.15, "r²SCAN+rVV10": -3.42, "optB88-vdW": -3.64, "BEEF-vdW": -2.85}], "agreement": {"margin": 0.1, "all methods": {"on_each_member's_sign": {"agree": 2, "disagree": 0}, "on_each_pair's_order": {"agree": 1, "disagree": 0}}, "r²SCAN+rVV10 against rev-vdW-DF2": {"on_each_member's_sign": {"agree": 2, "disagree": 0}, "on_each_pair's_order": {"agree": 1, "disagree": 0}, "mean_difference": -0.255, "mean_absolute_difference_as_percent_of_the_mean_size": 8.6, "mean_absolute_difference_in_changes_between_members_as_percent_of_their_mean_size": 8.8}, "optB88-vdW against rev-vdW-DF2": {"on_each_member's_sign": {"agree": 2, "disagree": 0}, "on_each_pair's_order": {"agree": 1, "disagree": 0}, "mean_difference": -0.39, "mean_absolute_difference_as_percent_of_the_mean_size": 13.1, "mean_absolute_difference_in_changes_between_members_as_percent_of_their_mean_size": 58.8}, "BEEF-vdW against rev-vdW-DF2": {"on_each_member's_sign": {"agree": 2, "disagree": 0}, "on_each_pair's_order": {"agree": 1, "disagree": 0}, "mean_difference": 0.34, "mean_absolute_difference_as_percent_of_the_mean_size": 11.4, "mean_absolute_difference_in_changes_between_members_as_percent_of_their_mean_size": 23.5}}}, {"quantity": "the change of work function, in eV", "methods_and_checks": ["Plane-wave PAW DFT in VASP 6.6.1, at 0 K with no vibrations. rev-vdW-DF2 relaxed the structures, and r²SCAN+rVV10, optB88-vdW and BEEF-vdW are single points on those. These calculations missed our marks against measured monolayers, as their changes of work function are off by 69 to 87%, mostly too negative, and their energies are unchecked. A second, harder search of 55 random layers found a packing over 0.1 eV lower for 3 of them, by up to 0.3 eV (16%). It moved their changes of work function, which depend strongly on the packing, by about 0.14 eV (12%) on average, and by up to 1.6 eV."], "members": [{"member": "R = 1H,1H,2H,2H-perfluorohexyl", "rev-vdW-DF2": -1.69, "r²SCAN+rVV10": -1.83, "optB88-vdW": -1.67, "BEEF-vdW": -1.6}, {"member": "R = 1H,1H,2H,2H-perfluorodecyl", "rev-vdW-DF2": -1.88, "r²SCAN+rVV10": -2.01, "optB88-vdW": -1.87, "BEEF-vdW": -1.79}], "agreement": {"margin": 0.3, "all methods": {"on_each_member's_sign": {"agree": 2, "disagree": 0}, "on_each_pair's_order": {"agree": 0, "disagree": 0, "too_close_to_tell": 1}}, "r²SCAN+rVV10 against rev-vdW-DF2": {"on_each_member's_sign": {"agree": 2, "disagree": 0}, "on_each_pair's_order": {"agree": 0, "disagree": 0, "too_close_to_tell": 1}, "mean_difference": -0.135, "mean_absolute_difference_as_percent_of_the_mean_size": 7.6, "mean_absolute_difference_in_changes_between_members_as_percent_of_their_mean_size": null}, "optB88-vdW against rev-vdW-DF2": {"on_each_member's_sign": {"agree": 2, "disagree": 0}, "on_each_pair's_order": {"agree": 0, "disagree": 0, "too_close_to_tell": 1}, "mean_difference": 0.015, "mean_absolute_difference_as_percent_of_the_mean_size": 0.8, "mean_absolute_difference_in_changes_between_members_as_percent_of_their_mean_size": null}, "BEEF-vdW against rev-vdW-DF2": {"on_each_member's_sign": {"agree": 2, "disagree": 0}, "on_each_pair's_order": {"agree": 0, "disagree": 0, "too_close_to_tell": 1}, "mean_difference": 0.09, "mean_absolute_difference_as_percent_of_the_mean_size": 5.0, "mean_absolute_difference_in_changes_between_members_as_percent_of_their_mean_size": null}}}]}